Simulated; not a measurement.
{"material": "Pm-3m TiRu(110) on F-43m BP(110)", "family": "metals on semiconductors and insulators", "design": {"substrate": "BP", "film": "TiRu", "fit": 1}, "method": "One abrupt interface between two stoichiometric slabs in vacuum, at 0 K, with the film strained to the substrate. Each crystal was relaxed beforehand in r²SCAN+rVV10 in VASP. The learned potential PET-MAD ranked its faces and endings, and with D3 chose the arrangement, and but for a ferromagnet set the film's thinning and inner displacements and each slab's far face, which DFT holds as they are. r²SCAN+rVV10 in our DFT code (PAW, 480 eV, dipole correction) relaxed up to 6 Å on each side of the interface, and the same atoms of each slab alone, for up to three pairs of endings. The values are those of the pair with the highest work of separation less what its two cuts cost in the potential. Band edges are those of the unstrained bulk crystals in HSE06, plus any spin–orbit shift from r²SCAN in VASP, lined up by the atoms' potentials in each slab's middle, and followed to the interface along any field there.", "check_against_measurements": {"summary": "The barriers were compared with published measurements on 249 pairs, whatever face was measured and with a pair's two barriers related by its measured gap, and were 0.45 eV off for electrons and 0.53 for holes (root mean square), with the largest misses on wide gaps. Their differences between two substrates under one metal beat predicting none, though for electrons only narrowly without the gaps of over 5 eV, but those between two metals on one substrate didn't: they were 0.44 eV off against 0.38, though 70% of those measured at 0.2 eV or more had the right sign. The works were compared with those of 62 pairs, mostly from liquid drops on ceramics or glass and then raised by 28% (the median by which the solid metals' calculated surface energies exceed their liquids' measured surface tensions), and were 0.76 J/m² too high on average, most of all on nitrides, SiC and diamond, and their differences were worse than predicting none (1.04 against 0.54 J/m²). The dipole is unchecked. Where two metals' barriers were calculated to differ by 0.65 eV or more, the measured difference was typically a third of that, so a ranking of metals is the calculation's, and may not hold in real contacts. The 25 electron barriers that were calculated at 0.6 eV or less, with 1.5 eV or more for holes, were 0.5 eV too low on average. About a fifth of the library was added after this comparison: most of its magnets, ordered alloys and semimetals, every crystal of over 24 atoms, and those with Pr, Nd or a noble gas. Eleven electron barriers with those metals, seven of them Cr's, were then 0.77 eV off, or 0.43 without Cr on BN, which was 2.2 eV too low. Three more were stopped unfinished.", "properties": {"electron barrier": {"bar": "missed, with an error in a change of substrate of 0.63 eV, against a bar of 0.40 and 1.31 for predicting no change", "least_change_taken_as_resolved": "0.65 eV"}, "hole barrier": {"bar": "missed, with an error in a change of substrate of 0.80 eV, against a bar of 0.40 and 1.71 for predicting no change", "least_change_taken_as_resolved": "0.8 eV"}}, "failed": {"a barrier's change between two metals on one substrate": "an error of 0.44 eV, against a bar of 0.40 and 0.38 for predicting no change", "work of separation": "an error in a change of 1.04 J/m², against a bar of 0.45 and 0.54 for predicting no change"}}, "known_limit": "Against measurements of liquid metals on crystals with a gap, this method's works of separation did worse than predicting no change. They are those of ideal, clean faces, and can be many times the measured ones, above all on diamond, SiC and nitrides. Our DFT code often warns that a k-mesh, which is shifted off Γ, lacks the crystal's symmetry. For 107 bulk crystals with that warning, the HSE06 gaps were within 0.1 eV of VASP's. Its effect on the slabs is untested.", "warnings": ["Nothing tests whether the two crystals would react, or whether this interface could be grown. Other faces, endings or oxygen contents can give very different values."], "substrate": {"formula": "BP", "space_group": "F-43m", "lattice_lengths_A": [4.527, 4.527, 4.527], "face": "(110)", "cells_in_the_ending": 1, "outer_planes_before_relaxing": "BP, BP at 1.6 Å", "hse06_gap_eV": 1.95, "spin_orbit_coupling_included": false, "bare_ionisation_energy_eV": 6.09, "bare_electron_affinity_eV": 4.13}, "film": {"formula": "TiRu", "space_group": "Pm-3m", "lattice_lengths_A": [3.064, 3.064, 3.064], "face": "(110)", "cells_in_the_ending": 1, "outer_planes_before_relaxing": "TiRu, TiRu at 2.2 Å", "bare_work_function_eV": 4.45}, "fit": "1 cell of TiRu(110) on 1 of BP(110), with [001] along [1-10], in 14.5 Å² and 40 atoms; the film is strained by +4.5% and +4.5% in the plane and −3.2% along its normal", "values": {"electron_barrier_eV": 0.97, "hole_barrier_eV": 0.98, "work_of_separation_J_per_m2": 3.88, "shortest_distance_across_A": 2.22, "interface_dipole_eV": -0.66}, "standard_errors": {}, "definitions": {"electron_barrier_eV": "The substrate's conduction edge less the Fermi level.", "hole_barrier_eV": "The Fermi level less the substrate's valence edge.", "work_of_separation_J_per_m2": "The energy to part the interface into two relaxed slabs, with the film still strained.", "shortest_distance_across_A": "The shortest distance between an atom of the substrate and one of the film.", "interface_dipole_eV": "How far joining raises the film's levels against the substrate's, from where a common vacuum level puts them."}, "search": ["the learned potential PET-MAD, with D3's dispersion, relaxed 32 placings, and has a work of separation of 4.19 J/m² for this one", "BP ends, before relaxing and in one cell of its face, in BP, BP at 1.6 Å", "TiRu ends, before relaxing and in one cell of its face, in TiRu, TiRu at 2.2 Å"], "other_endings": [], "bonding": "shortest distance across 2.22 Å (Ru–B, the film's atom first); contacts within 1.17 times their covalent radii and 0.7 Å of both atoms' shortest: Ru–B 6.9 per nm² at 2.22 Å, Ru–P 13.8 per nm² at 2.49 Å, Ti–B 13.8 per nm² at 2.67 Å, Ti–P 13.8 per nm² at 2.78–2.92 Å", "structure": {"cell_A": [[3.201, 0.0, 0.0], [0.0, 4.527, 0.0], [0.0, 0.0, 48.0]], "symbols": "B P B P B P B P B P B P B P B P B P B P B P B P B P B P Ti Ru Ti Ru Ti Ru Ti Ru Ti Ru Ti Ru", "substrate_atoms": 28, "positions_from_the_learned_potential_A": [[1.6, 2.03, 7.91], [0.0, 1.09, 7.44], [0.0, 0.0, 9.16], [1.6, 3.43, 9.18], [1.6, 2.26, 10.79], [0.0, 1.13, 10.78], [0.0, 0.0, 12.38], [1.6, 3.4, 12.38], [1.6, 2.26, 13.98], [0.0, 1.13, 13.98], [0.0, 0.0, 15.58], [1.6, 3.4, 15.58], [1.6, 2.26, 17.18], [0.0, 1.13, 17.18], [0.0, 0.0, 18.79], [1.6, 3.4, 18.79], [1.6, 2.26, 20.39], [0.0, 1.13, 20.39], [0.0, 0.0, 21.99], [1.6, 3.4, 21.99], [1.6, 2.26, 23.58], [3.2, 1.13, 23.58], [3.2, 4.52, 25.18], [1.6, 3.4, 25.18], [1.6, 2.25, 26.76], [3.2, 1.14, 26.78], [3.2, 0.02, 28.33], [1.6, 3.39, 28.35], [1.6, 3.39, 40.56], [3.2, 1.12, 40.44], [1.6, 1.12, 38.56], [3.19, 3.38, 38.5], [1.59, 3.39, 36.4], [3.19, 1.12, 36.38], [1.59, 1.12, 34.34], [3.19, 3.38, 34.32], [1.59, 3.39, 32.27], [3.19, 1.12, 32.17], [1.59, 1.15, 29.99], [3.19, 3.38, 30.24]], "relaxed_positions_A": [[1.6, 2.03, 7.91], [0.0, 1.09, 7.44], [0.0, 0.0, 9.16], [1.6, 3.43, 9.18], [1.6, 2.26, 10.79], [0.0, 1.13, 10.78], [0.0, 0.0, 12.38], [1.6, 3.4, 12.38], [1.6, 2.26, 13.98], [0.0, 1.13, 13.98], [0.0, 0.0, 15.58], [1.6, 3.4, 15.58], [1.6, 2.26, 17.18], [0.0, 1.13, 17.18], [0.0, 0.0, 18.79], [1.6, 3.4, 18.79], [1.6, 2.26, 20.39], [0.0, 1.13, 20.39], [0.0, 0.0, 21.99], [1.6, 3.4, 21.99], [1.6, 2.26, 23.59], [3.2, 1.13, 23.59], [3.2, 4.52, 25.19], [1.6, 3.39, 25.19], [1.6, 2.23, 26.77], [3.2, 1.13, 26.79], [3.2, -0.02, 28.33], [1.6, 3.37, 28.37], [1.6, 3.4, 40.58], [3.2, 1.13, 40.46], [1.6, 1.13, 38.58], [3.2, 3.4, 38.52], [1.59, 3.4, 36.43], [3.2, 1.13, 36.4], [1.6, 1.14, 34.36], [3.2, 3.4, 34.35], [1.6, 3.42, 32.31], [3.2, 1.15, 32.21], [1.6, 1.2, 30.1], [3.2, 3.43, 30.27]], "largest_force_eV_per_A": 0.021}, "run_times": ["structure search with the learned potential PET-MAD and D3 (40 atoms): 103 s on 16 vCPUs (AMD EPYC).", "r²SCAN+rVV10 potentials and edges of a bulk crystal in our DFT code (2 atoms): 6 s on 16 vCPUs (Intel Xeon).", "HSE06 band edges of a bulk crystal in our DFT code (2 atoms): 7 s on 16 vCPUs (Intel Xeon).", "r²SCAN+rVV10 relaxation of a slab in our DFT code, 3 runs (12 to 40 atoms): 46 to 65 s each on 16 vCPUs (AMD EPYC).", "r²SCAN+rVV10 single point of a slab in our DFT code, 3 runs (12 to 40 atoms): 11 to 56 s each on 16 vCPUs (AMD EPYC)."]}